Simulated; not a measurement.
{"series": "added HF, on hydroxylated α-Al₂O₃(0001), with 15.3 bridging OH per nm²", "what_changes": "the coverage", "about": "These values are gathered from the members' own records, and the series may have further members that aren't given here. A pair of members is compared in the methods that have both. The methods disagree on it if two put it in opposite orders, each by more than any stated margin, and it's otherwise too close to tell if one is within that margin. Signs are counted likewise. A percentage is null where the mean size is within the margin. Agreement between methods doesn't show that they're right.", "quantities": [{"quantity": "the mean energy of HF(g) → HF(surface, split or whole), in eV", "methods_and_checks": ["r²SCAN+rVV10, on the lowest structures that a search on learned potentials and DFT's relaxations found. A mean or a change counts from the starting surface. RPBE, rev-vdW-DF2 and HSE06 are single points on the r²SCAN+rVV10 structures and lattice, and of those only rev-vdW-DF2 has dispersion. The cell keeps the untreated lattice, so a modified layer can be strained. Energies have no zero-point, thermal or spin–orbit terms, and none is a barrier. These values haven't been checked against measurements."], "members": [{"member": "0.7 per nm², or 1/7 for each (1×1) cell of the unreconstructed face", "note": "Back bonds broken in the cell: 2 (2 of them to the starting surface's bridging OH, NHₓ or F). Added atoms that lie beneath a neighbour, other than H on N, O or a halogen: 0. Still whole: 0 of the 1 HF. Formed, and still on the surface: 1 H₂O.", "r²SCAN+rVV10": -1.37, "RPBE": -1.06, "rev-vdW-DF2": -1.29, "HSE06": -1.21}, {"member": "1.5 per nm², or 2/7 for each (1×1) cell of the unreconstructed face", "note": "Back bonds broken in the cell: 4 (4 of them to the starting surface's bridging OH, NHₓ or F). Added atoms that lie beneath a neighbour, other than H on N, O or a halogen: 0. Still whole: 0 of the 2 HF. Formed, and still on the surface: 2 H₂O.", "r²SCAN+rVV10": -1.37, "RPBE": -1.06, "rev-vdW-DF2": -1.29, "HSE06": -1.2}, {"member": "2.9 per nm², or 4/7 for each (1×1) cell of the unreconstructed face", "note": "Back bonds broken in the cell: 8 (8 of them to the starting surface's bridging OH, NHₓ or F). Added atoms that lie beneath a neighbour, other than H on N, O or a halogen: 0. Still whole: 0 of the 4 HF. Formed, and still on the surface: 4 H₂O.", "r²SCAN+rVV10": -1.36, "RPBE": -1.08, "rev-vdW-DF2": -1.28, "HSE06": -1.2}, {"member": "4.4 per nm², or 6/7 for each (1×1) cell of the unreconstructed face", "note": "Back bonds broken in the cell: 12 (12 of them to the starting surface's bridging OH, NHₓ or F). Added atoms that lie beneath a neighbour, other than H on N, O or a halogen: 0. Still whole: 0 of the 6 HF. Formed, and still on the surface: 6 H₂O.", "r²SCAN+rVV10": -1.35, "RPBE": -1.07, "rev-vdW-DF2": -1.26, "HSE06": -1.19}, {"member": "5.8 per nm², or 8/7 for each (1×1) cell of the unreconstructed face", "note": "Back bonds broken in the cell: 16 (16 of them to the starting surface's bridging OH, NHₓ or F). Added atoms that lie beneath a neighbour, other than H on N, O or a halogen: 0. Still whole: 0 of the 8 HF. Formed, and still on the surface: 8 H₂O.", "r²SCAN+rVV10": -1.32, "RPBE": -1.04, "rev-vdW-DF2": -1.23, "HSE06": -1.16}], "agreement": {"margin": 0.03, "all methods": {"on_each_member's_sign": {"agree": 5, "disagree": 0}, "on_each_pair's_order": {"agree": 1, "disagree": 0, "too_close_to_tell": 9}}, "RPBE against r²SCAN+rVV10": {"on_each_member's_sign": {"agree": 5, "disagree": 0}, "on_each_pair's_order": {"agree": 1, "disagree": 0, "too_close_to_tell": 9}, "mean_difference": 0.292, "mean_absolute_difference_as_percent_of_the_mean_size": 21.6, "mean_absolute_difference_in_changes_between_members_as_percent_of_their_mean_size": null}, "rev-vdW-DF2 against r²SCAN+rVV10": {"on_each_member's_sign": {"agree": 5, "disagree": 0}, "on_each_pair's_order": {"agree": 3, "disagree": 0, "too_close_to_tell": 7}, "mean_difference": 0.084, "mean_absolute_difference_as_percent_of_the_mean_size": 6.2, "mean_absolute_difference_in_changes_between_members_as_percent_of_their_mean_size": null}, "HSE06 against r²SCAN+rVV10": {"on_each_member's_sign": {"agree": 5, "disagree": 0}, "on_each_pair's_order": {"agree": 3, "disagree": 0, "too_close_to_tell": 7}, "mean_difference": 0.162, "mean_absolute_difference_as_percent_of_the_mean_size": 12.0, "mean_absolute_difference_in_changes_between_members_as_percent_of_their_mean_size": null}}}, {"quantity": "the rise of the vacuum level over the slab's inside, in eV", "methods_and_checks": ["r²SCAN+rVV10, on the lowest structures that a search on learned potentials and DFT's relaxations found. A mean or a change counts from the starting surface. RPBE, rev-vdW-DF2 and HSE06 are single points on the r²SCAN+rVV10 structures and lattice, and of those only rev-vdW-DF2 has dispersion. The cell keeps the untreated lattice, so a modified layer can be strained. Energies have no zero-point, thermal or spin–orbit terms, and none is a barrier. These values haven't been checked against measurements. A rebuilt layer's shift of levels depends on the structure that its search ended in, which all the methods share. In 76 such layers a second search moved it by a mean 22% (0.24 eV) in r²SCAN+rVV10, and by up to 2 eV, with a change of sign. It moved 78 plain overlayers' shifts by a mean 4%, and seven of those by 0.05 to 0.5 eV."], "members": [{"member": "0.7 per nm², or 1/7 for each (1×1) cell of the unreconstructed face", "r²SCAN+rVV10": 0.08, "RPBE": 0.08, "rev-vdW-DF2": 0.07, "HSE06": 0.09}, {"member": "1.5 per nm², or 2/7 for each (1×1) cell of the unreconstructed face", "r²SCAN+rVV10": 0.35, "RPBE": 0.34, "rev-vdW-DF2": 0.32, "HSE06": 0.38}, {"member": "2.9 per nm², or 4/7 for each (1×1) cell of the unreconstructed face", "r²SCAN+rVV10": 0.9, "RPBE": 0.87, "rev-vdW-DF2": 0.86, "HSE06": 0.94}, {"member": "4.4 per nm², or 6/7 for each (1×1) cell of the unreconstructed face", "r²SCAN+rVV10": 1.31, "RPBE": 1.28, "rev-vdW-DF2": 1.27, "HSE06": 1.38}, {"member": "5.8 per nm², or 8/7 for each (1×1) cell of the unreconstructed face", "r²SCAN+rVV10": 1.42, "RPBE": 1.37, "rev-vdW-DF2": 1.36, "HSE06": 1.49}], "agreement": {"margin": 0.03, "all methods": {"on_each_member's_sign": {"agree": 5, "disagree": 0}, "on_each_pair's_order": {"agree": 10, "disagree": 0}}, "RPBE against r²SCAN+rVV10": {"on_each_member's_sign": {"agree": 5, "disagree": 0}, "on_each_pair's_order": {"agree": 10, "disagree": 0}, "mean_difference": -0.024, "mean_absolute_difference_as_percent_of_the_mean_size": 3.0, "mean_absolute_difference_in_changes_between_members_as_percent_of_their_mean_size": 3.3}, "rev-vdW-DF2 against r²SCAN+rVV10": {"on_each_member's_sign": {"agree": 5, "disagree": 0}, "on_each_pair's_order": {"agree": 10, "disagree": 0}, "mean_difference": -0.036, "mean_absolute_difference_as_percent_of_the_mean_size": 4.4, "mean_absolute_difference_in_changes_between_members_as_percent_of_their_mean_size": 3.0}, "HSE06 against r²SCAN+rVV10": {"on_each_member's_sign": {"agree": 5, "disagree": 0}, "on_each_pair's_order": {"agree": 10, "disagree": 0}, "mean_difference": 0.044, "mean_absolute_difference_as_percent_of_the_mean_size": 5.4, "mean_absolute_difference_in_changes_between_members_as_percent_of_their_mean_size": 4.4}}}, {"quantity": "the energy to take off H₂O(g), in eV", "methods_and_checks": ["r²SCAN+rVV10. Each value is one local removal from the lowest structure that a search found, with ligands from within 5 Å. What stays behind was only relaxed, so a value is an upper bound, and can jump by several eV between members with the atom that was within reach and how well its hole heals. All the methods share those structures, so their agreement doesn't make such a jump a trend in etching. None has been checked against a measurement. RPBE, rev-vdW-DF2 and HSE06 are single points on the r²SCAN+rVV10 structures and lattice, and of those only rev-vdW-DF2 has dispersion. The cell keeps the untreated lattice, so a modified layer can be strained. Energies have no zero-point, thermal or spin–orbit terms, and none is a barrier."], "members": [{"member": "0.7 per nm², or 1/7 for each (1×1) cell of the unreconstructed face", "note": "Bonds cut: none. It had 2 of its 2 ligands already.", "r²SCAN+rVV10": 0.64, "RPBE": 0.24, "rev-vdW-DF2": 0.59, "HSE06": 0.45}, {"member": "1.5 per nm², or 2/7 for each (1×1) cell of the unreconstructed face", "note": "Bonds cut: none. It had 2 of its 2 ligands already.", "r²SCAN+rVV10": 0.67, "RPBE": 0.29, "rev-vdW-DF2": 0.64, "HSE06": 0.48}, {"member": "2.9 per nm², or 4/7 for each (1×1) cell of the unreconstructed face", "note": "Bonds cut: none. It had 2 of its 2 ligands already.", "r²SCAN+rVV10": 0.71, "RPBE": 0.27, "rev-vdW-DF2": 0.65, "HSE06": 0.5}, {"member": "4.4 per nm², or 6/7 for each (1×1) cell of the unreconstructed face", "note": "Bonds cut: none. It had 2 of its 2 ligands already.", "r²SCAN+rVV10": 0.73, "RPBE": 0.36, "rev-vdW-DF2": 0.69, "HSE06": 0.53}, {"member": "5.8 per nm², or 8/7 for each (1×1) cell of the unreconstructed face", "note": "Bonds cut: none. It had 2 of its 2 ligands already.", "r²SCAN+rVV10": 0.85, "RPBE": 0.39, "rev-vdW-DF2": 0.78, "HSE06": 0.61}], "agreement": {"margin": 0.03, "all methods": {"on_each_member's_sign": {"agree": 5, "disagree": 0}, "on_each_pair's_order": {"agree": 5, "disagree": 0, "too_close_to_tell": 5}}, "RPBE against r²SCAN+rVV10": {"on_each_member's_sign": {"agree": 5, "disagree": 0}, "on_each_pair's_order": {"agree": 5, "disagree": 0, "too_close_to_tell": 5}, "mean_difference": -0.41, "mean_absolute_difference_as_percent_of_the_mean_size": 56.9, "mean_absolute_difference_in_changes_between_members_as_percent_of_their_mean_size": 50.0}, "rev-vdW-DF2 against r²SCAN+rVV10": {"on_each_member's_sign": {"agree": 5, "disagree": 0}, "on_each_pair's_order": {"agree": 7, "disagree": 0, "too_close_to_tell": 3}, "mean_difference": -0.05, "mean_absolute_difference_as_percent_of_the_mean_size": 6.9, "mean_absolute_difference_in_changes_between_members_as_percent_of_their_mean_size": 20.8}, "HSE06 against r²SCAN+rVV10": {"on_each_member's_sign": {"agree": 5, "disagree": 0}, "on_each_pair's_order": {"agree": 7, "disagree": 0, "too_close_to_tell": 3}, "mean_difference": -0.206, "mean_absolute_difference_as_percent_of_the_mean_size": 28.6, "mean_absolute_difference_in_changes_between_members_as_percent_of_their_mean_size": 25.0}}}, {"quantity": "the energy to take off AlF₃(g), in eV", "methods_and_checks": ["r²SCAN+rVV10. Each value is one local removal from the lowest structure that a search found, with ligands from within 5 Å. What stays behind was only relaxed, so a value is an upper bound, and can jump by several eV between members with the atom that was within reach and how well its hole heals. All the methods share those structures, so their agreement doesn't make such a jump a trend in etching. None has been checked against a measurement. RPBE, rev-vdW-DF2 and HSE06 are single points on the r²SCAN+rVV10 structures and lattice, and of those only rev-vdW-DF2 has dispersion. The cell keeps the untreated lattice, so a modified layer can be strained. Energies have no zero-point, thermal or spin–orbit terms, and none is a barrier."], "members": [{"member": "2.9 per nm², or 4/7 for each (1×1) cell of the unreconstructed face", "note": "Bonds cut: 6 Al–O and 6 Al–F. It had none of its 3 ligands, and took 3 from other atoms.", "r²SCAN+rVV10": 8.17, "RPBE": 5.06, "rev-vdW-DF2": 7.01, "HSE06": 6.96}, {"member": "4.4 per nm², or 6/7 for each (1×1) cell of the unreconstructed face", "note": "Bonds cut: 4 Al–F and 4 Al–O. It had 2 of its 3 ligands, and took 1 from other atoms.", "r²SCAN+rVV10": 4.85, "RPBE": 2.36, "rev-vdW-DF2": 4.04, "HSE06": 3.74}, {"member": "5.8 per nm², or 8/7 for each (1×1) cell of the unreconstructed face", "note": "Bonds cut: 5 Al–O and 5 Al–F. It had 1 of its 3 ligands, and took 2 from other atoms.", "r²SCAN+rVV10": 4.85, "RPBE": 2.67, "rev-vdW-DF2": 4.13, "HSE06": 3.89}], "agreement": {"margin": 0.03, "all methods": {"on_each_member's_sign": {"agree": 3, "disagree": 0}, "on_each_pair's_order": {"agree": 2, "disagree": 0, "too_close_to_tell": 1}}, "RPBE against r²SCAN+rVV10": {"on_each_member's_sign": {"agree": 3, "disagree": 0}, "on_each_pair's_order": {"agree": 2, "disagree": 0, "too_close_to_tell": 1}, "mean_difference": -2.59, "mean_absolute_difference_as_percent_of_the_mean_size": 43.5, "mean_absolute_difference_in_changes_between_members_as_percent_of_their_mean_size": 28.0}, "rev-vdW-DF2 against r²SCAN+rVV10": {"on_each_member's_sign": {"agree": 3, "disagree": 0}, "on_each_pair's_order": {"agree": 2, "disagree": 0, "too_close_to_tell": 1}, "mean_difference": -0.897, "mean_absolute_difference_as_percent_of_the_mean_size": 15.1, "mean_absolute_difference_in_changes_between_members_as_percent_of_their_mean_size": 13.3}, "HSE06 against r²SCAN+rVV10": {"on_each_member's_sign": {"agree": 3, "disagree": 0}, "on_each_pair's_order": {"agree": 2, "disagree": 0, "too_close_to_tell": 1}, "mean_difference": -1.09, "mean_absolute_difference_as_percent_of_the_mean_size": 18.4, "mean_absolute_difference_in_changes_between_members_as_percent_of_their_mean_size": 7.5}}}]}